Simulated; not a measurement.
{"formula": "Ca2Rh3Au", "space_group": "R-3m", "property": "magnetic ground state among collinear orders", "method": {"name": "r²SCAN", "program": "dft", "known_error": "On metals with no moment on V to Ni or in an f shell in our tests, it told rightly whether a magnet has a net moment or is an antiferromagnet in 4 of 7, gave moments to 7 of 18 that have no magnetic order, and made weak magnets' moments several times too large. Its competing phases and elements may have used any of our builds. Put on one zero, their energies agreed within 0.13 meV per atom in nine of ten, but about one magnetic run in fifty ended in another state."}, "notes": ["The moments are spins alone, and a site's is that within a sphere whose radius is about 0.4 of its atom's shortest bond.", "The values with spin–orbit coupling rest on a further run, with no atom moved and the spins started along c. All the others leave it out."], "caution": "Some of these results are doubtful; see the notes after them.", "structure": {"cell": {"a": 5.353, "c": 13.314}, "sites": [["Ca", "6c", 0, 0, 0.3783], ["Rh", "9d", 0.5, 0, 0.5], ["Au", "3a", 0, 0, 0]], "relaxed_in": "r²SCAN", "starting_structure": "a guess, made by putting other elements into another crystal's structure, and relaxing or resizing it with learned potentials"}, "values": {"magnetic_order": "antiferromagnetic", "kind_of_order_is_decided_in_this_method": true, "net_moment_μB_per_formula_unit": 0.0, "site_moments_μB": {"Rh": [0.28, -0.28]}, "with_spin_orbit": {"sizes_of_spin_moments_μB": {"Rh": 0.28}}, "without_it_on_the_same_k_points": {"sizes_of_spin_moments_μB": {"Rh": 0.3}}, "list_of_orders": [{"order": "the ground state's order (spins opposed in none of the Rh–Rh pairs at 4.64 Å and all at 4.67 Å)", "energy_meV_per_magnetic_atom": -4.0}, {"order": "no moments", "energy_meV_per_magnetic_atom": 0}]}, "ground_state": {"method": "r²SCAN", "program": "dft", "energy_above_hull_meV_per_atom": 1}, "notes_on_the_results": {"notes": ["By their coarse meshes of k-points, the list's energies can be several meV off.", "Spins are parallel out to 4.64 Å, and opposed in all of the Rh–Rh pairs at 4.70 Å and in none at 5.35 Å. The spins form alternating (001) layers, 4.4 Å apart. Only some starts reach its moments, and DFT often gives such a metal moments that the real one lacks, so this one's may not be real.", "This is the lowest state found from eight collinear starts. The list's distances and energies, per Rh, are from rougher runs with fewer k-points, on the structure relaxed from parallel spins. With the two compared states relaxed and with the full k-points, this state lies 4.1 meV per Rh below the state without moments."]}}